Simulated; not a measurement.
{"material": "F-43m InP(110) on C2/m MgV₂O₆(001)", "family": "junctions of semiconductors and insulators", "design": {"substrate": "MgV2O6", "film": "InP", "fit": 1}, "method": "One abrupt interface between two stoichiometric slabs in vacuum, at 0 K, with the film strained to the substrate. Each crystal was relaxed beforehand in r²SCAN+rVV10 in VASP. The learned potential PET-MAD ranked its faces and endings, and with D3 chose the arrangement, and but for a ferromagnet set the film's thinning and inner displacements and each slab's far face, which DFT holds as they are. r²SCAN+rVV10 in our DFT code (PAW, 480 eV, dipole correction) relaxed up to 6 Å on each side of the interface, and the same atoms of each slab alone, for up to three pairs of endings. The values are those of the pair with the highest work of separation less what its two cuts cost in the potential. Band edges are those of the unstrained bulk crystals in HSE06, plus any spin–orbit shift from r²SCAN in VASP, lined up by the atoms' potentials in each slab's middle, and followed to the interface along any field there.", "check_against_measurements": {"summary": "The valence offsets were compared with published measurements on 103 pairs, whatever face was measured, and the conduction offsets on 40, many of them derived from measured gaps. They were 0.91 and 0.93 eV off (root mean square). Half of the valence offsets were within 0.38 eV, but 19 missed by over 1 eV, and the worst by 3.9 eV. Sorted afterwards, those with a face that is said to be made neutral by a partly filled plane, or with a warning of a field, did no better than predicting no change, and those with a gap of over 6 eV were about 1.2 eV off. The work and the dipole are unchecked. About a fifth of the library was added after this comparison: most of its magnets, ordered alloys and semimetals, every crystal of over 24 atoms, and those with Pr, Nd or a noble gas.", "properties": {"valence offset": {"bar": "missed, with a mean error in a change of 0.92 eV, against a bar of 0.35 and 1.76 for predicting no change", "least_change_taken_as_resolved": "0.95 eV"}, "conduction offset": {"bar": "missed, with a mean error in a change of 0.70 eV, against a bar of 0.35 and 1.42 for predicting no change", "least_change_taken_as_resolved": "0.95 eV"}}}, "warnings": ["Nothing tests whether the two crystals would react, or whether this interface could be grown. Other faces, endings or oxygen contents can give very different values."], "caution": "Some of these results are doubtful; see the notes after them.", "substrate": {"formula": "MgV2O6", "space_group": "C2/m", "lattice_lengths_A": [9.242, 3.469, 6.634], "face": "(001)", "cells_in_the_ending": 1, "outer_planes_before_relaxing": "O, V at 0.5 Å, O at 0.9 Å, O at 2.0 Å", "hse06_gap_eV": 3.98, "spin_orbit_coupling_included": false, "bare_ionisation_energy_eV": 8.02, "bare_electron_affinity_eV": 4.03}, "film": {"formula": "InP", "space_group": "F-43m", "lattice_lengths_A": [5.886, 5.886, 5.886], "face": "(110)", "cells_in_the_ending": 1, "outer_planes_before_relaxing": "InP, InP at 2.1 Å", "hse06_gap_eV": 1.38, "spin_orbit_coupling_included": true, "bare_ionisation_energy_eV": 5.58, "bare_electron_affinity_eV": 4.2}, "fit": "4 cells of InP(110) on 6 of MgV₂O₆(001), with [1-11] along [110], in 96.2 Å² and 250 atoms; the film is strained by +2.1% and −3.8% in the plane and +1.0% along its normal", "values": {"valence_offset_eV": 2.24, "conduction_offset_eV": -0.36, "work_of_separation_J_per_m2": 0.38, "shortest_distance_across_A": 2.14, "interface_dipole_eV": -0.19, "alignment": "straddling (type I), with the lower conduction edge in InP and the higher valence edge in InP"}, "standard_errors": {}, "definitions": {"valence_offset_eV": "The film's valence edge less the substrate's.", "conduction_offset_eV": "The film's conduction edge less the substrate's.", "work_of_separation_J_per_m2": "The energy to part the interface into two relaxed slabs, with the film still strained.", "shortest_distance_across_A": "The shortest distance between an atom of the substrate and one of the film.", "interface_dipole_eV": "How far joining raises the film's levels against the substrate's, from where a common vacuum level puts them."}, "search": ["the learned potential PET-MAD, with D3's dispersion, relaxed 32 placings, and has a work of separation of 0.37 J/m² for this one", "MgV₂O₆ ends, before relaxing and in one cell of its face, in O, V at 0.5 Å, O at 0.9 Å, O at 2.0 Å", "InP ends, before relaxing and in one cell of its face, in InP, InP at 2.1 Å"], "other_endings": [], "bonding": "shortest distance across 2.14 Å (In–O, the film's atom first); contacts within 1.17 times their covalent radii and 0.7 Å of both atoms' shortest: In–O 2.1 per nm² at 2.14–2.26 Å, P–V 2.1 per nm² at 2.50–2.62 Å", "structure": {"cell_A": [[-3.469, 9.242, 0.0], [-10.406, 0.0, 0.0], [0.0, 0.0, 56.0]], "symbols": "O V O O Mg O O V O O V O O Mg O O V O O V O O Mg O O V O O V O O Mg O O V O O V O O Mg O O V O O V O O Mg O O V O O V O O Mg O O V O O V O O Mg O O V O O V O O Mg O O V O O V O O Mg O O V O O V O O Mg O O V O O V O O Mg O O V O O V O O Mg O O V O O V O O Mg O O V O O V O O Mg O O V O O V O O Mg O O V O O V O O Mg O O V O O V O O Mg O O V O In P In P In P In P In P In P In P In P In P In P In P In P In P In P In P In P In P In P In P In P In P In P In P In P In P In P In P In P In P In P In P In P In P In P In P In P In P In P In P In P In P In P In P In P", "substrate_atoms": 162, "positions_from_the_learned_potential_A": [[-6.94, 5.67, 7.41], [-5.2, 5.91, 8.06], [-5.2, 7.46, 8.54], [-5.2, 4.99, 9.46], [-5.21, 8.56, 10.22], [-6.94, 7.42, 10.92], [-6.94, 4.98, 11.96], [-6.94, 6.6, 12.37], [-5.2, 6.85, 12.91], [-6.94, 8.28, 13.66], [-5.2, 8.55, 14.2], [-6.94, 5.56, 14.59], [-5.2, 7.72, 15.65], [-6.94, 6.58, 16.33], [-5.2, 5.45, 17.0], [-6.94, 7.61, 18.06], [-6.94, 9.24, 18.46], [-6.94, 4.88, 18.99], [-5.2, 6.32, 19.74], [-6.93, 6.55, 20.31], [-6.95, 8.15, 20.75], [-6.95, 5.64, 21.72], [-8.8, 4.76, 22.24], [-5.36, 8.21, 23.11], [-5.24, 5.71, 24.01], [-5.32, 7.25, 24.49], [-7.03, 7.32, 25.28], [-5.2, 1.05, 7.41], [-3.47, 1.29, 8.06], [-3.46, 2.84, 8.54], [-3.47, 0.37, 9.46], [-3.47, 3.94, 10.22], [-5.2, 2.8, 10.92], [-5.2, 0.35, 11.96], [-5.2, 1.97, 12.37], [-3.47, 2.22, 12.91], [-5.2, 3.66, 13.66], [-3.47, 3.93, 14.2], [-5.2, 0.94, 14.59], [-3.47, 3.1, 15.65], [-5.2, 1.96, 16.33], [-3.47, 0.83, 17.0], [-5.2, 2.99, 18.06], [-5.2, 4.62, 18.46], [-5.2, 0.26, 18.99], [-3.47, 1.7, 19.74], [-5.21, 1.94, 20.29], [-5.2, 3.56, 20.71], [-5.23, 1.11, 21.74], [-10.4, 9.2, 22.49], [-3.23, 3.61, 23.05], [-3.46, 1.19, 24.21], [-2.96, 2.75, 24.47], [-3.8, 3.5, 25.73], [-3.47, 5.67, 7.41], [-12.14, 5.91, 8.06], [-12.14, 7.46, 8.54], [-12.14, 4.99, 9.46], [-12.14, 8.56, 10.22], [-3.47, 7.42, 10.92], [-3.47, 4.98, 11.96], [-3.47, 6.6, 12.37], [-12.14, 6.85, 12.91], [-3.47, 8.28, 13.66], [-12.14, 8.55, 14.2], [-3.47, 5.56, 14.59], [-12.14, 7.72, 15.65], [-3.47, 6.58, 16.33], [-12.14, 5.45, 17.0], [-3.47, 7.61, 18.06], [-3.47, 9.24, 18.46], [-3.47, 4.88, 18.99], [-12.14, 6.32, 19.74], [-3.48, 6.58, 20.26], [-3.46, 8.21, 20.65], [-3.44, 5.8, 21.73], [-5.05, 4.49, 22.47], [-12.02, 8.13, 23.39], [-12.15, 5.66, 24.26], [-12.26, 7.2, 24.75], [-3.66, 7.52, 25.06], [-1.73, 1.05, 7.41], [-10.4, 1.29, 8.06], [-10.4, 2.84, 8.54], [-10.4, 0.37, 9.46], [-10.41, 3.94, 10.22], [-1.73, 2.8, 10.92], [-1.73, 0.35, 11.96], [-1.73, 1.97, 12.37], [-10.41, 2.22, 12.91], [-1.73, 3.66, 13.66], [-10.41, 3.93, 14.2], [-1.73, 0.94, 14.59], [-10.41, 3.1, 15.65], [-1.73, 1.96, 16.33], [-10.41, 0.83, 17.0], [-1.73, 2.99, 18.06], [-1.73, 4.62, 18.46], [-1.73, 0.26, 18.99], [-10.41, 1.7, 19.74], [-1.74, 1.98, 20.26], [-1.72, 3.6, 20.64], [-1.75, 1.17, 21.73], [-3.54, 0.08, 22.47], [-10.31, 3.51, 22.97], [-10.29, 0.98, 24.01], [-10.21, 2.57, 24.36], [-1.29, 2.86, 25.22], [-10.41, 5.67, 7.41], [-8.67, 5.91, 8.06], [-8.67, 7.46, 8.54], [-8.67, 4.99, 9.46], [-8.68, 8.56, 10.22], [-10.41, 7.42, 10.92], [-10.41, 4.98, 11.96], [-10.4, 6.6, 12.37], [-8.67, 6.85, 12.91], [-10.41, 8.28, 13.66], [-8.67, 8.55, 14.2], [-10.41, 5.56, 14.59], [-8.67, 7.72, 15.65], [-10.41, 6.58, 16.33], [-8.67, 5.45, 17.0], [-10.41, 7.61, 18.06], [-10.41, 9.24, 18.46], [-10.41, 4.88, 18.99], [-8.67, 6.32, 19.74], [-10.41, 6.63, 20.23], [-10.41, 8.23, 20.67], [-10.45, 5.82, 21.7], [-12.08, 4.72, 22.35], [-8.66, 8.12, 23.17], [-8.7, 5.59, 24.03], [-8.65, 7.15, 24.53], [-10.22, 7.46, 25.41], [-8.67, 1.05, 7.41], [-6.93, 1.29, 8.06], [-6.93, 2.84, 8.54], [-6.93, 0.37, 9.46], [-6.94, 3.94, 10.22], [-8.67, 2.8, 10.92], [-8.67, 0.35, 11.96], [-8.67, 1.97, 12.37], [-6.94, 2.22, 12.91], [-8.67, 3.66, 13.66], [-6.94, 3.93, 14.2], [-8.67, 0.94, 14.59], [-6.94, 3.1, 15.65], [-8.67, 1.96, 16.33], [-6.94, 0.83, 17.0], [-8.67, 2.99, 18.06], [-8.67, 4.62, 18.46], [-8.67, 0.26, 18.99], [-6.94, 1.7, 19.74], [-8.67, 1.92, 20.29], [-8.64, 3.55, 20.69], [-8.63, 1.08, 21.74], [-3.57, 9.2, 22.36], [-6.3, 3.36, 23.74], [-6.84, 0.85, 24.34], [-6.93, 2.37, 24.9], [-8.62, 2.77, 25.18], [-10.49, 7.04, 47.94], [-2.51, 0.24, 48.59], [-6.76, 8.51, 46.34], [-9.32, 8.47, 46.24], [-10.25, 7.35, 44.13], [-2.41, 0.37, 44.18], [-6.76, 8.52, 42.06], [-9.33, 8.48, 42.06], [-10.23, 7.37, 39.96], [-2.39, 0.39, 39.96], [-6.76, 8.52, 37.85], [-9.33, 8.48, 37.85], [-10.23, 7.37, 35.75], [-2.39, 0.39, 35.75], [-6.76, 8.52, 33.65], [-9.33, 8.48, 33.65], [-10.23, 7.38, 31.54], [-2.39, 0.39, 31.56], [-6.66, 8.55, 29.39], [-9.21, 8.52, 29.49], [-10.17, 7.18, 27.59], [-2.44, 0.24, 27.18], [-7.02, 4.73, 47.94], [-12.91, 7.18, 48.59], [-3.29, 6.2, 46.34], [-5.85, 6.16, 46.24], [-6.78, 5.04, 44.13], [-12.81, 7.3, 44.18], [-3.29, 6.21, 42.06], [-5.86, 6.17, 42.06], [-6.76, 5.06, 39.96], [-12.79, 7.33, 39.96], [-3.29, 6.21, 37.85], [-5.86, 6.17, 37.85], [-6.76, 5.06, 35.75], [-12.79, 7.33, 35.75], [-3.29, 6.21, 33.65], [-5.86, 6.17, 33.65], [-6.76, 5.05, 31.56], [-12.8, 7.28, 31.51], [-3.26, 6.18, 29.32], [-5.82, 6.16, 29.44], [-7.05, 4.8, 27.73], [-12.62, 7.42, 27.36], [-3.56, 2.42, 47.94], [-9.44, 4.86, 48.59], [-10.22, 3.89, 46.34], [-2.38, 3.85, 46.24], [-3.31, 2.73, 44.13], [-9.34, 4.99, 44.18], [-10.23, 3.9, 42.06], [-2.39, 3.86, 42.06], [-3.29, 2.75, 39.96], [-9.33, 5.02, 39.96], [-10.23, 3.9, 37.85], [-2.39, 3.86, 37.85], [-3.29, 2.75, 35.75], [-9.33, 5.02, 35.75], [-10.23, 3.9, 33.65], [-2.39, 3.86, 33.65], [-3.32, 2.75, 31.56], [-9.33, 5.03, 31.57], [-10.25, 3.94, 29.45], [-2.42, 3.83, 29.44], [-3.48, 2.5, 27.56], [-9.46, 4.83, 27.25], [-0.09, 0.11, 47.94], [-5.98, 2.55, 48.59], [-6.76, 1.58, 46.34], [-9.32, 1.54, 46.24], [-10.25, 0.42, 44.13], [-5.87, 2.68, 44.18], [-6.76, 1.59, 42.06], [-9.33, 1.55, 42.06], [-10.23, 0.44, 39.96], [-5.86, 2.7, 39.96], [-6.76, 1.59, 37.85], [-9.33, 1.55, 37.85], [-10.23, 0.44, 35.75], [-5.86, 2.7, 35.75], [-6.76, 1.59, 33.65], [-9.33, 1.55, 33.65], [-10.25, 0.39, 31.61], [-5.88, 2.68, 31.51], [-6.85, 1.52, 29.41], [-9.37, 1.59, 29.57], [-10.45, 0.27, 27.74], [-6.04, 2.55, 27.23]], "relaxed_positions_A": [[-6.94, 5.67, 7.41], [-5.2, 5.91, 8.06], [-5.2, 7.46, 8.54], [-5.2, 4.99, 9.46], [-5.21, 8.56, 10.22], [-6.94, 7.42, 10.92], [-6.94, 4.98, 11.96], [-6.94, 6.6, 12.37], [-5.2, 6.85, 12.91], [-6.94, 8.28, 13.66], [-5.2, 8.55, 14.2], [-6.94, 5.56, 14.59], [-5.2, 7.72, 15.65], [-6.94, 6.58, 16.33], [-5.2, 5.45, 17.0], [-6.94, 7.61, 18.06], [-6.94, 9.24, 18.46], [-6.94, 4.88, 18.99], [-5.2, 6.32, 19.74], [-6.93, 6.56, 20.32], [-6.95, 8.17, 20.74], [-6.96, 5.65, 21.72], [-8.79, 4.74, 22.27], [-5.37, 8.17, 23.1], [-5.28, 5.7, 24.03], [-5.35, 7.24, 24.49], [-7.07, 7.34, 25.26], [-5.2, 1.05, 7.41], [-3.47, 1.29, 8.06], [-3.46, 2.84, 8.54], [-3.47, 0.37, 9.46], [-3.47, 3.94, 10.22], [-5.2, 2.8, 10.92], [-5.2, 0.35, 11.96], [-5.2, 1.97, 12.37], [-3.47, 2.22, 12.91], [-5.2, 3.66, 13.66], [-3.47, 3.93, 14.2], [-5.2, 0.94, 14.59], [-3.47, 3.1, 15.65], [-5.2, 1.96, 16.33], [-3.47, 0.83, 17.0], [-5.2, 2.99, 18.06], [-5.2, 4.62, 18.46], [-5.2, 0.26, 18.99], [-3.47, 1.7, 19.74], [-5.21, 1.95, 20.29], [-5.2, 3.56, 20.71], [-5.23, 1.12, 21.74], [-10.41, 9.18, 22.51], [-3.23, 3.58, 23.03], [-3.47, 1.17, 24.21], [-2.96, 2.73, 24.47], [-3.81, 3.5, 25.7], [-3.47, 5.67, 7.41], [-12.14, 5.91, 8.06], [-12.14, 7.46, 8.54], [-12.14, 4.99, 9.46], [-12.14, 8.56, 10.22], [-3.47, 7.42, 10.92], [-3.47, 4.98, 11.96], [-3.47, 6.6, 12.37], [-12.14, 6.85, 12.91], [-3.47, 8.28, 13.66], [-12.14, 8.55, 14.2], [-3.47, 5.56, 14.59], [-12.14, 7.72, 15.65], [-3.47, 6.58, 16.33], [-12.14, 5.45, 17.0], [-3.47, 7.61, 18.06], [-3.47, 9.24, 18.46], [-3.47, 4.88, 18.99], [-12.14, 6.32, 19.74], [-3.47, 6.58, 20.27], [-3.46, 8.21, 20.66], [-3.45, 5.8, 21.73], [-5.04, 4.47, 22.5], [-12.07, 8.14, 23.37], [-12.15, 5.66, 24.24], [-12.29, 7.19, 24.74], [-3.69, 7.49, 25.04], [-1.73, 1.05, 7.41], [-10.4, 1.29, 8.06], [-10.4, 2.84, 8.54], [-10.4, 0.37, 9.46], [-10.41, 3.94, 10.22], [-1.73, 2.8, 10.92], [-1.73, 0.35, 11.96], [-1.73, 1.97, 12.37], [-10.41, 2.22, 12.91], [-1.73, 3.66, 13.66], [-10.41, 3.93, 14.2], [-1.73, 0.94, 14.59], [-10.41, 3.1, 15.65], [-1.73, 1.96, 16.33], [-10.41, 0.83, 17.0], [-1.73, 2.99, 18.06], [-1.73, 4.62, 18.46], [-1.73, 0.26, 18.99], [-10.41, 1.7, 19.74], [-1.73, 1.98, 20.28], [-1.72, 3.6, 20.64], [-1.74, 1.16, 21.73], [-3.55, 0.05, 22.5], [-10.31, 3.49, 22.97], [-10.32, 0.97, 24.02], [-10.21, 2.57, 24.37], [-1.29, 2.87, 25.22], [-10.41, 5.67, 7.41], [-8.67, 5.91, 8.06], [-8.67, 7.46, 8.54], [-8.67, 4.99, 9.46], [-8.68, 8.56, 10.22], [-10.41, 7.42, 10.92], [-10.41, 4.98, 11.96], [-10.4, 6.6, 12.37], [-8.67, 6.85, 12.91], [-10.41, 8.28, 13.66], [-8.67, 8.55, 14.2], [-10.41, 5.56, 14.59], [-8.67, 7.72, 15.65], [-10.41, 6.58, 16.33], [-8.67, 5.45, 17.0], [-10.41, 7.61, 18.06], [-10.41, 9.24, 18.46], [-10.41, 4.88, 18.99], [-8.67, 6.32, 19.74], [-10.41, 6.63, 20.24], [-10.42, 8.24, 20.67], [-10.45, 5.82, 21.71], [-12.06, 4.7, 22.37], [-8.69, 8.1, 23.13], [-8.72, 5.57, 24.04], [-8.69, 7.14, 24.51], [-10.25, 7.46, 25.37], [-8.67, 1.05, 7.41], [-6.93, 1.29, 8.06], [-6.93, 2.84, 8.54], [-6.93, 0.37, 9.46], [-6.94, 3.94, 10.22], [-8.67, 2.8, 10.92], [-8.67, 0.35, 11.96], [-8.67, 1.97, 12.37], [-6.94, 2.22, 12.91], [-8.67, 3.66, 13.66], [-6.94, 3.93, 14.2], [-8.67, 0.94, 14.59], [-6.94, 3.1, 15.65], [-8.67, 1.96, 16.33], [-6.94, 0.83, 17.0], [-8.67, 2.99, 18.06], [-8.67, 4.62, 18.46], [-8.67, 0.26, 18.99], [-6.94, 1.7, 19.74], [-8.67, 1.92, 20.3], [-8.64, 3.55, 20.68], [-8.63, 1.09, 21.74], [-3.55, 9.14, 22.41], [-6.34, 3.34, 23.7], [-6.85, 0.84, 24.34], [-6.93, 2.37, 24.89], [-8.63, 2.75, 25.19], [-10.47, 7.05, 47.92], [-2.49, 0.25, 48.58], [-6.74, 8.52, 46.32], [-9.3, 8.48, 46.22], [-10.23, 7.36, 44.11], [-2.39, 0.38, 44.17], [-6.74, 8.53, 42.05], [-9.31, 8.49, 42.05], [-10.21, 7.38, 39.94], [-2.37, 0.4, 39.94], [-6.74, 8.53, 37.84], [-9.31, 8.49, 37.84], [-10.21, 7.38, 35.74], [-2.37, 0.4, 35.74], [-6.74, 8.53, 33.64], [-9.31, 8.49, 33.64], [-10.21, 7.39, 31.53], [-2.37, 0.41, 31.55], [-6.62, 8.57, 29.38], [-9.18, 8.53, 29.48], [-10.15, 7.18, 27.61], [-2.43, 0.22, 27.12], [-7.0, 4.74, 47.92], [-12.89, 7.19, 48.58], [-3.27, 6.21, 46.32], [-5.83, 6.17, 46.22], [-6.76, 5.05, 44.11], [-12.79, 7.31, 44.17], [-3.27, 6.22, 42.05], [-5.84, 6.18, 42.05], [-6.74, 5.07, 39.94], [-12.77, 7.34, 39.94], [-3.27, 6.22, 37.84], [-5.84, 6.18, 37.84], [-6.74, 5.07, 35.74], [-12.77, 7.34, 35.74], [-3.27, 6.22, 33.64], [-5.84, 6.18, 33.64], [-6.75, 5.06, 31.55], [-12.79, 7.29, 31.47], [-3.25, 6.18, 29.29], [-5.82, 6.17, 29.43], [-7.07, 4.84, 27.7], [-12.6, 7.46, 27.33], [-3.54, 2.43, 47.92], [-9.42, 4.87, 48.58], [-10.2, 3.9, 46.32], [-2.36, 3.86, 46.22], [-3.29, 2.74, 44.11], [-9.32, 5.0, 44.17], [-10.21, 3.91, 42.05], [-2.37, 3.87, 42.05], [-3.27, 2.76, 39.94], [-9.31, 5.03, 39.94], [-10.21, 3.91, 37.84], [-2.37, 3.87, 37.84], [-3.27, 2.76, 35.74], [-9.31, 5.03, 35.74], [-10.21, 3.91, 33.64], [-2.37, 3.87, 33.64], [-3.3, 2.76, 31.54], [-9.31, 5.04, 31.55], [-10.23, 3.96, 29.43], [-2.4, 3.83, 29.4], [-3.5, 2.48, 27.55], [-9.49, 4.82, 27.18], [-0.07, 0.12, 47.92], [-5.96, 2.56, 48.58], [-6.74, 1.59, 46.32], [-9.3, 1.55, 46.22], [-10.23, 0.43, 44.11], [-5.85, 2.69, 44.17], [-6.74, 1.6, 42.05], [-9.31, 1.56, 42.05], [-10.21, 0.45, 39.94], [-5.84, 2.71, 39.94], [-6.74, 1.6, 37.84], [-9.31, 1.56, 37.84], [-10.21, 0.45, 35.74], [-5.84, 2.71, 35.74], [-6.74, 1.6, 33.64], [-9.31, 1.56, 33.64], [-10.24, 0.39, 31.61], [-5.87, 2.69, 31.49], [-6.85, 1.53, 29.41], [-9.36, 1.6, 29.56], [-10.45, 0.3, 27.73], [-6.06, 2.58, 27.22]], "largest_force_eV_per_A": 0.06}, "notes_on_the_results": {"known_limit": "The crystals have begun to react or mix, which the values include, where atoms have lost at least half of their shortest bonds to their own crystal and are bonded to the other: 1 O of MgV₂O₆ (from V to In). Our DFT code often warns that a k-mesh, which is shifted off Γ, lacks the crystal's symmetry. For 107 bulk crystals with that warning, the HSE06 gaps were within 0.1 eV of VASP's. Its effect on the slabs is untested.", "warnings": ["The interface has rearranged, moving an atom of O in MgV₂O₆ by 1.6 Å. The work includes that, and another search could end elsewhere."]}, "run_times": ["structure search with the learned potential PET-MAD and D3 (250 atoms): 613 s on 16 vCPUs (AMD EPYC).", "r²SCAN+rVV10 potentials and edges of a bulk crystal in our DFT code, 2 runs (2 to 9 atoms): 6 to 13 s each on 16 vCPUs (AMD EPYC, Intel Xeon).", "HSE06 band edges of a bulk crystal in our DFT code, 2 runs (2 to 9 atoms): 11 to 19 s each on 16 vCPUs (Intel Xeon).", "r²SCAN+rVV10 relaxation of a slab in our DFT code, 3 runs (88 to 250 atoms): 56 to 1,532 s each on 16 vCPUs (Intel Xeon).", "r²SCAN+rVV10 single point of a slab in our DFT code, 3 runs (88 to 250 atoms): 23 to 323 s each on 16 vCPUs (AMD EPYC)."]}